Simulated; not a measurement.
{"series": "On bare CaO(100), MCl₃ converts the oxide: one Ca atom leaves with Cl ligands, and the rest of the reagent stays", "what_changes": "the central atom M", "about": "These values are gathered from the members' own records, and the series may have further members that aren't given here. A pair of members is compared in the methods that have both. The methods disagree on it if two put it in opposite orders, each by more than any stated margin, and it's otherwise too close to tell if one is within that margin. Signs are counted likewise. A percentage is null where the mean size is within the margin. Agreement between methods doesn't show that they're right.", "quantities": [{"quantity": "the energy of the conversion, in eV", "methods_and_checks": ["A model of a step in thermal atomic layer etching. Materials and reagents are varied systematically, so this pair needn't be a known or workable etch. Each value is the energy of its equation's right side less the left, so a large positive one is a very unfavourable step. What isn't in square brackets is a gas. Each gas is the one written molecule, though some would condense or form dimers, as those of Al and Ga do strongly. A conversion counts from the free reagent and the bare surface, so it includes the binding of all that stays. The merely adsorbed reagent may lie far lower, so a negative value doesn't show that the oxide is etched. Plane-wave PAW DFT, with no zero-point terms. Learned potentials proposed the structures, r²SCAN+rVV10 converged them, and any other method is a single point on those. RPBE has no dispersion term, so can put a state that dispersion binds, as it does a large adsorbed molecule, far too high. This sort of step hasn't been checked against measurements on surfaces. With two or more ligands on the atom, one search alone can miss a far lower form. "], "members": [{"member": "Al", "note": "[surface] + AlCl₃ → [converted surface, 1 Cl] + CaCl₂.", "r²SCAN+rVV10": -1.05, "HSE06-D3(BJ)": -1.14, "rev-vdW-DF2": -0.85, "RPBE": -1.06, "ωB97M-V": -1.15}, {"member": "B", "note": "[surface] + BCl₃ → [converted surface, 1 Cl] + CaCl₂.", "r²SCAN+rVV10": -1.2, "HSE06-D3(BJ)": -1.19, "rev-vdW-DF2": -1.01, "RPBE": -1.48, "ωB97M-V": -1.29}], "agreement": {"margin": 0.03, "all methods but RPBE": {"on_each_member's_sign": {"agree": 2, "disagree": 0}, "on_each_pair's_order": {"agree": 1, "disagree": 0}}, "all methods": {"on_each_member's_sign": {"agree": 2, "disagree": 0}, "on_each_pair's_order": {"agree": 1, "disagree": 0}}, "HSE06-D3(BJ) against r²SCAN+rVV10": {"on_each_member's_sign": {"agree": 2, "disagree": 0}, "on_each_pair's_order": {"agree": 1, "disagree": 0}, "mean_difference": -0.04, "mean_absolute_difference_as_percent_of_the_mean_size": 4.4, "mean_absolute_difference_in_changes_between_members_as_percent_of_their_mean_size": 66.7}, "rev-vdW-DF2 against r²SCAN+rVV10": {"on_each_member's_sign": {"agree": 2, "disagree": 0}, "on_each_pair's_order": {"agree": 1, "disagree": 0}, "mean_difference": 0.195, "mean_absolute_difference_as_percent_of_the_mean_size": 17.3, "mean_absolute_difference_in_changes_between_members_as_percent_of_their_mean_size": 6.7}, "ωB97M-V against r²SCAN+rVV10": {"on_each_member's_sign": {"agree": 2, "disagree": 0}, "on_each_pair's_order": {"agree": 1, "disagree": 0}, "mean_difference": -0.095, "mean_absolute_difference_as_percent_of_the_mean_size": 8.4, "mean_absolute_difference_in_changes_between_members_as_percent_of_their_mean_size": 6.7}, "RPBE against r²SCAN+rVV10": {"on_each_member's_sign": {"agree": 2, "disagree": 0}, "on_each_pair's_order": {"agree": 1, "disagree": 0}, "mean_difference": -0.145, "mean_absolute_difference_as_percent_of_the_mean_size": 12.9, "mean_absolute_difference_in_changes_between_members_as_percent_of_their_mean_size": 180.0}}}]}